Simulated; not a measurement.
{"formula": "CsOsF8", "space_group": "P4/nmm", "property": "altermagnetism and spin splitting", "method": {"name": "r²SCAN", "program": "dft", "known_error": "Its classing of a given order agreed with a second analysis for all 137 antiferromagnets in our tests, so it is as sure as the calculated order and structure."}, "notes": ["In the calculated order, spins are opposed in all of the Os–Os pairs at 5.09 Å and in none at 5.68 Å. The real crystal's pattern can be another.", "The values leave out spin–orbit coupling.", "The remaining notes are on the crystal's structure and ground state.", "The magnetic orders were compared without spin–orbit coupling, which is strong on Os, and can change which is lowest.", "r²SCAN can choose the wrong magnetic order, or give one to a crystal that really has none."], "caution": "The crystal's structure or ground state is in some doubt; see the notes after the results.", "structure": {"origin_choice": 2, "cell": {"a": 7.862, "c": 5.094}, "sites": [["Cs", "2a", 0.75, 0.25, 0], ["Os", "2c", 0.25, 0.25, 0.3839], ["F", "8i", 0.25, 0.0449, 0.5799], ["F", "8j", 0.1054, 0.1054, 0.1823]], "relaxed_in": "r²SCAN", "starting_structure": "a guess, made by putting other elements into another crystal's structure, and relaxing or resizing it with learned potentials"}, "values": {"is_altermagnet": false, "largest_spin_moment_within_a_sphere_μB": 0.48}, "ground_state": {"method": "r²SCAN", "program": "dft", "energy_above_hull_meV_per_atom": 0, "magnetic_order": "antiferromagnetic"}, "notes_on_the_results": {"notes": ["It isn't an altermagnet, since a translation takes one spin's atoms to the other's, which makes the two spins' bands the same at every k-point. None of the orders that were searched is one.", "The remaining notes are on the crystal's structure and ground state.", "Without a U, the gap in r²SCAN of a compound with moments on an open d shell can be several times too narrow."]}}